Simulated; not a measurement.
{"material": "P2₁/c Co₂Al₉(101) on P6₃/mmc WS₂(0001)", "family": "metals on semiconductors and insulators", "design": {"substrate": "WS2", "film": "Co2Al9", "fit": 1}, "method": "One abrupt interface between two stoichiometric slabs in vacuum, at 0 K, with the film strained to the substrate. Indices are on the axes of each space group's standard setting. Each crystal was relaxed beforehand in r²SCAN+rVV10 in VASP. The learned potential PET-MAD ranked its faces and endings, and with D3 chose the arrangement, and but for magnetic metals and some other magnets set the film's thinning and inner displacements and each slab's far face, which DFT holds as they are. r²SCAN+rVV10 in our DFT code (PAW, 480 eV, dipole correction) relaxed up to 6 Å on each side of the interface, and the same atoms of each slab alone, for up to three pairs of endings. The values are those of the pair with the highest work of separation less the cost of its two cuts, which is the potential's less what the bare slabs gain in DFT. That pair's bare film is then compared, by its shape, with a table, made once beforehand, of the substrates that this library's calculations relaxed for the same cut of its face. Here the most like of them lies clearly above the lowest in a cell that tiles this one, of those with no more paired anions. So the film is also started from that lowest slab, strained to fit, and relaxed and run in the same way as the search's. It ends 0.27 J/m² lower, so the work of separation, the film's bare levels and the dipole are that film's. Band edges are those of the unstrained bulk crystals in HSE06, plus any spin–orbit shift, lined up by the atoms' potentials in each slab's middle, and followed to the interface along any field there. The spin–orbit shifts of WS₂ are from r²SCAN in VASP.", "check_against_measurements": {"summary": "The barriers were compared with published measurements on 249 pairs, whatever face was measured and with a pair's two barriers related by its measured gap, and were 0.45 eV off for electrons and 0.53 for holes (root mean square), with the largest misses on wide gaps. Their differences between two substrates under one metal beat predicting none, though for electrons only narrowly without the gaps of over 5 eV, but those between two metals on one substrate didn't: they were 0.44 eV off against 0.38, though 70% of those measured at 0.2 eV or more had the right sign. The works were compared with those of 62 pairs, mostly from liquid drops on ceramics or glass and then raised by 28% (the median by which the solid metals' calculated surface energies exceed their liquids' measured surface tensions), and were 0.76 J/m² too high on average, most of all on nitrides, SiC and diamond, and their differences were worse than predicting none (1.04 against 0.54 J/m²). The dipole is unchecked. Where two metals' barriers were calculated to differ by 0.65 eV or more, the measured difference was typically a third of that, so a ranking of metals is the calculation's, and may not hold in real contacts. The 25 electron barriers that were calculated at 0.6 eV or less, with 1.5 eV or more for holes, were 0.5 eV too low on average. About a fifth of the library was added after this comparison: most of its magnets, ordered alloys and semimetals, every crystal of over 24 atoms, and those with Pr, Nd or a noble gas. Eleven electron barriers with those metals, seven of them Cr's, were then 0.77 eV off, or 0.43 without Cr on BN, which was 2.2 eV too low. Three more were stopped unfinished.", "properties": {"electron barrier": {"bar": "missed, with an error in a change of substrate of 0.63 eV, against a bar of 0.40 and 1.31 for predicting no change", "least_change_taken_as_resolved": "0.65 eV"}, "hole barrier": {"bar": "missed, with an error in a change of substrate of 0.80 eV, against a bar of 0.40 and 1.71 for predicting no change", "least_change_taken_as_resolved": "0.8 eV"}}, "failed": {"a barrier's change between two metals on one substrate": "an error of 0.44 eV, against a bar of 0.40 and 0.38 for predicting no change", "work of separation": "an error in a change of 1.04 J/m², against a bar of 0.45 and 0.54 for predicting no change"}}, "known_limit": "Against measurements of liquid metals on crystals with a gap, this method's works of separation did worse than predicting no change. They are those of ideal, clean faces, and can be many times the measured ones, above all on diamond, SiC and nitrides.", "warnings": ["Nothing tests how far the two crystals would react in time, or whether this interface could be grown. Other faces, endings or oxygen contents can give very different values."], "caution": "Some of these results are doubtful; see the notes after them.", "substrate": {"formula": "WS2", "space_group": "P6_3/mmc", "lattice_lengths_A": [3.167, 3.167, 12.419], "face": "(0001)", "cells_in_the_ending": 1, "outer_planes_before_relaxing": "S, W at 1.6 Å", "on_the_relaxed_bare_face": "each element's outermost atom lies at a depth of 0.0 Å for S and 1.6 Å for W", "hse06_gap_eV": 1.5, "r2scan_rvv10_gap_without_spin_orbit_coupling_eV": 1.11, "spin_orbit_coupling_included": true, "bare_ionisation_energy_eV": 5.46, "bare_electron_affinity_eV": 3.96}, "film": {"formula": "Co2Al9", "space_group": "P2_1/c", "lattice_lengths_A": [6.127, 6.216, 8.448], "face": "(101)", "cells_in_the_ending": 1, "outer_planes_before_relaxing": "Co, Al at 0.5 Å, CoAl at 1.0 Å, Al₂ at 1.3 Å", "on_the_relaxed_bare_face": "each element's outermost atom lies at a depth of 0.0 Å for Al and 0.4 Å for Co", "note": "The lattice lengths are the unstrained crystal's, and the bare levels the strained film's.", "bare_work_function_eV": 4.33}, "fit": "1 cell of Co₂Al₉(101) on 8 of WS₂(0001), with [010] along [11-20], in 69.5 Å² and 151 atoms; the film is strained by +1.9% and +0.9% in the plane and −0.8% along its normal", "values": {"electron_barrier_eV": 0.46, "hole_barrier_eV": 1.04, "work_of_separation_J_per_m2": 0.72, "shortest_distance_across_A": 2.16, "interface_dipole_eV": -0.09}, "standard_errors": {}, "definitions": {"electron_barrier_eV": "The substrate's conduction edge less the Fermi level.", "hole_barrier_eV": "The Fermi level less the substrate's valence edge.", "work_of_separation_J_per_m2": "The energy to part the interface into two relaxed slabs, with the film still strained.", "shortest_distance_across_A": "The shortest distance between an atom of the substrate and one of the film.", "interface_dipole_eV": "How far joining raises the film's levels against the substrate's, from where a common vacuum level puts them."}, "search": ["the learned potential PET-MAD, with D3's dispersion, relaxed 48 placings of 3 pairs of endings, and has a work of separation of 1.40 J/m² for this one, against its own bare slabs", "WS₂ ends, before relaxing and in one cell of its face, in S, W at 1.6 Å", "Co₂Al₉ ends, before relaxing and in one cell of its face, in Co, Al at 0.5 Å, CoAl at 1.0 Å, Al₂ at 1.3 Å"], "other_endings": ["with Co₂Al₉ ending in CoAl, Al₂ at 0.4 Å, Al₂ at 0.7 Å, Al₂ at 1.1 Å, the search's own cells rank 0.16 J/m² behind in the same DFT, and that pair was taken no further", "with Co₂Al₉ ending in Al, CoAl at 0.5 Å, Al₂ at 0.8 Å, Al₂ at 1.2 Å, the search's own cells rank 0.22 J/m² behind in the same DFT, and that pair was taken no further"], "bonding": "shortest distance across 2.16 Å (Co–S, the film's atom first); contacts within 1.17 times their covalent radii and 0.7 Å of both atoms' shortest: Co–S 5.8 per nm² at 2.16–2.22 Å, Al–S 2.9 per nm² at 2.47–2.49 Å, Co–W 1.4 per nm² at 2.77 Å", "structure": {"cell_A": [[6.335, 0.0, 0.0], [0.0, 10.972, 0.0], [0.0, 0.0, 48.0]], "symbols": "S W S S W S S W S S W S S W S S W S S W S S W S S W S S W S S W S S W S S W S S W S S W S S W S S W S S W S S W S S W S S W S S W S S W S S W S S W S S W S S W S S W S S W S S W S S W S S W S Al Al Al Al Al Al Al Al Co Al Co Al Al Al Al Al Al Al Al Co Al Co Al Al Al Al Al Al Al Al Co Al Co Al Al Al Al Al Al Al Al Co Al Co Al Al Al Al Al Al Al Al Co Al Co", "substrate_atoms": 96, "positions_from_the_learned_potential_A": [[1.58, 0.91, 6.76], [6.33, 1.83, 8.32], [1.58, 0.91, 9.88], [-0.0, 1.83, 12.94], [1.58, 0.91, 14.5], [-0.0, 1.83, 16.06], [1.58, 0.91, 19.14], [-0.0, 1.83, 20.71], [1.58, 0.91, 22.27], [6.32, 1.85, 25.31], [1.56, 0.93, 26.85], [0.01, 1.8, 28.45], [4.75, 0.91, 6.76], [3.17, 1.83, 8.32], [4.75, 0.91, 9.88], [3.17, 1.83, 12.94], [4.75, 0.91, 14.5], [3.17, 1.83, 16.06], [4.75, 0.91, 19.14], [3.17, 1.83, 20.71], [4.75, 0.91, 22.27], [3.17, 1.85, 25.31], [4.76, 0.92, 26.88], [3.14, 1.82, 28.41], [3.17, 3.66, 6.76], [1.58, 4.57, 8.32], [3.17, 3.66, 9.88], [1.58, 4.57, 12.94], [3.17, 3.66, 14.5], [1.58, 4.57, 16.06], [3.17, 3.66, 19.14], [1.58, 4.57, 20.71], [3.17, 3.66, 22.27], [1.57, 4.57, 25.34], [3.15, 3.67, 26.91], [1.59, 4.61, 28.54], [1.58, 6.4, 6.76], [6.33, 7.31, 8.32], [1.58, 6.4, 9.88], [-0.0, 7.31, 12.94], [1.58, 6.4, 14.5], [-0.0, 7.31, 16.06], [1.58, 6.4, 19.14], [-0.0, 7.31, 20.71], [1.58, 6.4, 22.27], [6.33, 7.32, 25.35], [1.61, 6.41, 26.89], [6.32, 7.3, 28.44], [0.0, 3.66, 6.76], [4.75, 4.57, 8.32], [0.0, 3.66, 9.88], [4.75, 4.57, 12.94], [6.33, 3.66, 14.5], [4.75, 4.57, 16.06], [6.33, 3.66, 19.14], [4.75, 4.57, 20.71], [6.33, 3.66, 22.27], [4.75, 4.57, 25.34], [0.0, 3.66, 26.92], [4.74, 4.54, 28.48], [4.75, 6.4, 6.76], [3.17, 7.31, 8.32], [4.75, 6.4, 9.88], [3.17, 7.31, 12.94], [4.75, 6.4, 14.5], [3.17, 7.31, 16.06], [4.75, 6.4, 19.14], [3.17, 7.31, 20.71], [4.75, 6.4, 22.27], [3.17, 7.3, 25.3], [4.72, 6.39, 26.9], [3.16, 7.33, 28.46], [3.17, 9.14, 6.76], [1.58, 10.06, 8.32], [3.17, 9.14, 9.88], [1.58, 10.06, 12.94], [3.17, 9.14, 14.5], [1.58, 10.06, 16.06], [3.17, 9.14, 19.14], [1.58, 10.06, 20.71], [3.17, 9.14, 22.27], [1.59, 10.05, 25.31], [3.19, 9.11, 26.87], [1.66, 10.1, 28.43], [0.0, 9.14, 6.76], [4.75, 10.06, 8.32], [0.0, 9.14, 9.88], [4.75, 10.06, 12.94], [6.33, 9.14, 14.5], [4.75, 10.06, 16.06], [6.33, 9.14, 19.14], [4.75, 10.06, 20.71], [6.33, 9.14, 22.27], [4.77, 10.06, 25.32], [0.01, 9.17, 26.89], [4.72, 10.09, 28.49], [5.72, 8.52, 41.24], [0.7, 6.08, 40.96], [4.87, 0.84, 40.84], [3.28, 9.7, 40.68], [0.09, 3.48, 40.58], [2.28, 1.69, 40.28], [3.57, 7.02, 40.34], [2.8, 4.4, 40.13], [1.48, 8.16, 40.05], [0.79, 10.35, 39.72], [0.09, 1.55, 39.18], [5.18, 5.27, 38.99], [4.27, 2.62, 38.68], [5.85, 8.07, 38.61], [1.53, 6.27, 38.36], [4.7, 10.78, 38.32], [2.58, 9.02, 38.05], [1.08, 3.53, 37.97], [1.99, 0.83, 37.71], [3.23, 4.58, 37.67], [3.96, 6.77, 37.14], [4.71, 8.97, 36.72], [5.93, 1.67, 36.68], [0.55, 9.99, 36.35], [5.28, 4.49, 36.33], [3.23, 2.72, 36.07], [0.06, 7.28, 36.01], [2.12, 5.51, 35.71], [3.74, 0.01, 35.67], [2.75, 8.34, 35.34], [1.55, 1.02, 35.33], [0.79, 3.23, 34.85], [0.06, 5.45, 34.41], [5.17, 9.13, 34.31], [4.22, 6.47, 34.1], [5.84, 0.99, 33.96], [1.52, 10.16, 33.74], [4.72, 3.78, 33.67], [2.73, 1.99, 33.48], [1.03, 7.44, 33.38], [2.03, 4.74, 33.08], [3.21, 8.47, 32.82], [3.99, 10.71, 32.51], [4.71, 1.92, 32.06], [5.99, 5.55, 31.96], [0.5, 2.96, 31.63], [5.34, 8.42, 31.66], [3.42, 6.45, 31.47], [6.26, 0.4, 31.05], [1.95, 9.65, 31.13], [3.89, 3.89, 30.96], [2.71, 1.42, 30.8], [1.7, 4.86, 30.69], [1.09, 7.17, 30.57], [0.08, 9.23, 29.62]], "relaxed_positions_A": [[1.58, 0.91, 6.76], [6.33, 1.83, 8.32], [1.58, 0.91, 9.88], [0.0, 1.83, 12.94], [1.58, 0.91, 14.5], [0.0, 1.83, 16.06], [1.58, 0.91, 19.14], [0.0, 1.83, 20.71], [1.58, 0.91, 22.27], [6.33, 1.88, 25.32], [1.57, 0.94, 26.86], [0.02, 1.85, 28.45], [4.75, 0.91, 6.76], [3.17, 1.83, 8.32], [4.75, 0.91, 9.88], [3.17, 1.83, 12.94], [4.75, 0.91, 14.5], [3.17, 1.83, 16.06], [4.75, 0.91, 19.14], [3.17, 1.83, 20.71], [4.75, 0.91, 22.27], [3.18, 1.87, 25.33], [4.78, 0.94, 26.89], [3.16, 1.83, 28.43], [3.17, 3.66, 6.76], [1.58, 4.57, 8.32], [3.17, 3.66, 9.88], [1.58, 4.57, 12.94], [3.17, 3.66, 14.5], [1.58, 4.57, 16.06], [3.17, 3.66, 19.14], [1.58, 4.57, 20.71], [3.17, 3.66, 22.27], [1.59, 4.6, 25.34], [3.16, 3.7, 26.91], [1.59, 4.64, 28.56], [1.58, 6.4, 6.76], [6.33, 7.31, 8.32], [1.58, 6.4, 9.88], [0.0, 7.31, 12.94], [1.58, 6.4, 14.5], [0.0, 7.31, 16.06], [1.58, 6.4, 19.14], [0.0, 7.31, 20.71], [1.58, 6.4, 22.27], [6.34, 7.35, 25.34], [1.61, 6.44, 26.89], [6.35, 7.32, 28.47], [0.0, 3.66, 6.76], [4.75, 4.57, 8.32], [0.0, 3.66, 9.88], [4.75, 4.57, 12.94], [6.33, 3.66, 14.5], [4.75, 4.57, 16.06], [6.33, 3.66, 19.14], [4.75, 4.57, 20.71], [6.33, 3.66, 22.27], [4.76, 4.59, 25.34], [0.02, 3.7, 26.91], [4.75, 4.58, 28.49], [4.75, 6.4, 6.76], [3.17, 7.31, 8.32], [4.75, 6.4, 9.88], [3.17, 7.31, 12.94], [4.75, 6.4, 14.5], [3.17, 7.31, 16.06], [4.75, 6.4, 19.14], [3.17, 7.31, 20.71], [4.75, 6.4, 22.27], [3.2, 7.33, 25.31], [4.75, 6.41, 26.89], [3.18, 7.36, 28.45], [3.17, 9.14, 6.76], [1.58, 10.06, 8.32], [3.17, 9.14, 9.88], [1.58, 10.06, 12.94], [3.17, 9.14, 14.5], [1.58, 10.06, 16.06], [3.17, 9.14, 19.14], [1.58, 10.06, 20.71], [3.17, 9.14, 22.27], [1.59, 10.07, 25.31], [3.2, 9.16, 26.87], [1.65, 10.11, 28.45], [0.0, 9.14, 6.76], [4.75, 10.06, 8.32], [0.0, 9.14, 9.88], [4.75, 10.06, 12.94], [6.33, 9.14, 14.5], [4.75, 10.06, 16.06], [6.33, 9.14, 19.14], [4.75, 10.06, 20.71], [6.33, 9.14, 22.27], [4.78, 10.09, 25.32], [0.01, 9.18, 26.89], [4.75, 10.1, 28.52], [5.69, 8.48, 41.31], [0.67, 6.04, 41.03], [4.84, 0.8, 40.91], [3.26, 9.66, 40.75], [0.06, 3.43, 40.65], [2.25, 1.64, 40.36], [3.54, 6.98, 40.41], [2.78, 4.35, 40.21], [1.46, 8.11, 40.12], [0.76, 10.3, 39.79], [0.06, 1.5, 39.25], [5.15, 5.23, 39.06], [4.25, 2.57, 38.75], [5.82, 8.03, 38.68], [1.5, 6.22, 38.43], [4.68, 10.74, 38.39], [2.56, 8.98, 38.12], [1.05, 3.49, 38.04], [1.97, 0.78, 37.78], [3.21, 4.53, 37.74], [3.93, 6.73, 37.21], [4.68, 8.93, 36.79], [5.91, 1.62, 36.75], [0.52, 9.94, 36.42], [5.26, 4.45, 36.4], [3.21, 2.67, 36.14], [0.04, 7.24, 36.08], [2.1, 5.47, 35.78], [3.72, -0.03, 35.74], [2.72, 8.32, 35.42], [1.52, 1.0, 35.42], [0.77, 3.19, 34.89], [0.03, 5.41, 34.47], [5.15, 9.09, 34.38], [4.19, 6.44, 34.14], [5.75, 0.96, 34.11], [1.48, 10.17, 33.75], [4.68, 3.75, 33.74], [2.66, 1.95, 33.5], [1.0, 7.41, 33.47], [1.99, 4.72, 33.11], [3.2, 8.44, 32.91], [3.98, 10.68, 32.58], [4.71, 1.9, 32.16], [5.97, 5.5, 31.99], [0.54, 2.93, 31.58], [5.32, 8.41, 31.73], [3.39, 6.41, 31.51], [6.35, 0.33, 31.33], [2.03, 9.65, 31.12], [3.76, 3.8, 31.1], [2.76, 1.29, 30.83], [1.67, 4.92, 30.69], [1.08, 7.21, 30.7], [0.1, 9.2, 29.66]], "largest_force_eV_per_A": 0.029}, "notes_on_the_results": {"warnings": ["Alone, the slab of Co₂Al₉ has rearranged, moving an atom of Co by 2.2 Å. Its bare levels are that slab's, and the work is measured against it.", "The joined cell is the search's own, and wasn't started again from the lower bare film, so it may not be the lowest. A lower one would have a higher work, and could have another line-up and dipole.", "The comparison with measurements had each search's own bare slabs and joined cell, so it doesn't test a work that is found this way."]}, "run_times": ["structure search with the learned potential PET-MAD and D3 (151 atoms): 390 s on 16 vCPUs (AMD EPYC).", "r²SCAN+rVV10 potentials and edges of a bulk crystal in our DFT code (6 atoms): 7 s on 16 vCPUs (AMD EPYC).", "HSE06 band edges of a bulk crystal in our DFT code (6 atoms): 10 s on 16 vCPUs (AMD EPYC).", "r²SCAN+rVV10 relaxation of a slab in our DFT code, 7 runs (55 to 151 atoms): 51 to 626 s each on 16 vCPUs (Intel Xeon).", "r²SCAN+rVV10 single point of a slab in our DFT code, 7 runs (55 to 151 atoms): 47 to 426 s each on 16 vCPUs (Intel Xeon).", "r²SCAN+rVV10 relaxation of the film that starts from the table's slab in our DFT code (55 atoms): 72 s on 16 vCPUs (Intel Xeon).", "r²SCAN+rVV10 single point of the film that starts from the table's slab in our DFT code (55 atoms): 134 s on 16 vCPUs (Intel Xeon).", "HSE06 band edges of WS₂, at listed points and over the zone, in our DFT code (6 atoms): 9 s on 16 vCPUs (AMD EPYC)."]}